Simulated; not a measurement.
{"material": "amorphous Si₉₀Ti₁₀ oxide", "family": "silicate, aluminate and oxynitride glasses", "design": {"Al": 0, "Mg": 0, "Sr": 0, "La": 0, "Y": 0, "Sc": 0, "Ta": 0, "Ti": 10, "nitrogen": 0}, "nominal_atomic_percent": {"Si": 30.0, "Ti": 3.33, "O": 66.67}, "method": "One small cell of this glass, which a learned potential quenched from the melt. r²SCAN in the DFT code relaxed the atoms without spin, in a cell whose volume the potential had set, and HSE06 was run on the result. A gap lies between a cell's highest filled and lowest empty levels at Γ, so tail and defect states count. The formation energy is from the elements' crystals and O₂ and N₂ molecules, with no correction. The quench is many orders of magnitude faster than any real melt's, and the glass has no hydrogen or pores, so a deposited film may be denser or lighter. This composition may crystallise or unmix when it is really melted.", "check_against_measurements": "None of these values has been checked against measurements.", "atoms_in_the_cell": {"O": 54, "Si": 24, "Ti": 3}, "shows_crystalline_order": false, "formation_energy_ev_per_atom": -2.965, "r2scan_gap_ev": 4.715, "hse06_gap_ev": 6.127, "relaxation": {"converged": true, "steps": 7, "energy_change_ev": -0.081, "largest_force_left_ev_per_angstrom": 0.033}, "structure_from_the_learned_potential": {"cubic_cell_side_angstrom": 10.761, "positions_angstrom": {"O": [[0.56, 1.831, 7.531], [0.385, 10.47, 9.072], [3.622, 7.76, 10.69], [3.343, 9.941, 4.183], [8.542, 4.659, 2.497], [5.228, 1.375, 4.741], [10.735, 6.387, 9.502], [10.002, 0.378, 3.68], [7.204, 3.19, 5.205], [4.438, 9.304, 8.669], [0.777, 3.602, 5.433], [1.718, 6.497, 7.336], [7.343, 4.901, 7.188], [9.574, 6.818, 3.594], [2.331, 1.723, 4.699], [6.52, 1.342, 9.831], [6.839, 10.381, 7.92], [8.873, 6.777, 6.148], [6.416, 6.335, 5.269], [9.225, 6.741, 1.015], [5.082, 8.107, 3.983], [7.123, 2.286, 7.588], [0.101, 0.298, 1.128], [6.796, 2.144, 2.911], [4.684, 5.403, 0.353], [8.668, 7.913, 9.528], [4.651, 5.613, 3.427], [2.544, 3.967, 3.388], [3.474, 1.049, 2.081], [9.944, 10.733, 6.456], [9.373, 3.364, 6.768], [2.376, 5.61, 9.83], [6.204, 8.266, 10.222], [8.949, 9.04, 4.806], [5.212, 3.908, 9.059], [4.589, 0.981, 7.752], [6.812, 7.402, 7.71], [9.114, 1.991, 1.577], [7.037, 6.775, 2.721], [0.753, 4.297, 8.081], [0.103, 8.639, 0.128], [2.239, 10.322, 0.116], [7.779, 0.645, 4.986], [3.696, 1.735, 10.37], [4.716, 10.134, 0.436], [9.026, 0.96, 8.735], [6.967, 5.851, 9.807], [6.719, 3.724, 0.455], [0.443, 7.795, 5.458], [2.631, 6.083, 1.782], [5.133, 9.635, 6.128], [0.532, 2.431, 2.908], [2.241, 6.191, 4.52], [3.127, 8.074, 5.95]], "Si": [[3.291, 6.212, 0.281], [0.66, 10.147, 10.66], [9.902, 7.409, 10.453], [7.356, 6.386, 6.565], [10.384, 0.571, 7.921], [1.859, 7.098, 5.825], [3.024, 5.504, 3.268], [7.445, 0.999, 8.543], [5.822, 6.682, 3.813], [7.781, 3.452, 6.688], [7.166, 7.371, 9.303], [0.209, 3.3, 6.937], [5.231, 10.242, 7.603], [1.49, 2.968, 4.107], [4.184, 8.901, 5.072], [1.217, 5.728, 8.685], [4.712, 8.85, 10.209], [5.895, 4.756, 10.279], [3.502, 0.446, 0.585], [10.335, 1.245, 2.331], [9.195, 10.615, 4.998], [6.757, 1.806, 4.482], [9.666, 7.606, 5.002], [8.585, 6.277, 2.435]], "Ti": [[4.982, 2.098, 9.157], [7.775, 3.167, 1.8], [3.691, 0.902, 3.875]]}}, "structure_relaxed_by_dft": {"cubic_cell_side_angstrom": 10.761, "positions_angstrom": {"O": [[0.57, 1.858, 7.557], [0.368, 10.502, 9.09], [3.567, 7.734, 10.624], [3.311, 9.941, 4.232], [8.467, 4.679, 2.526], [5.227, 1.339, 4.704], [0.012, 6.474, 9.514], [9.97, 0.455, 3.681], [7.149, 3.191, 5.198], [4.477, 9.32, 8.668], [0.849, 3.643, 5.474], [1.7, 6.453, 7.308], [7.408, 4.909, 7.162], [9.551, 6.818, 3.609], [2.329, 1.714, 4.717], [6.485, 1.289, 9.804], [6.874, 10.396, 7.867], [8.896, 6.83, 6.165], [6.457, 6.37, 5.247], [9.233, 6.728, 1.025], [5.037, 8.1, 3.982], [7.12, 2.316, 7.606], [0.128, 0.364, 1.147], [6.846, 2.11, 2.904], [4.707, 5.43, 0.323], [8.641, 7.895, 9.545], [4.685, 5.611, 3.414], [2.598, 3.961, 3.414], [3.435, 0.979, 2.095], [9.958, 0.005, 6.462], [9.375, 3.296, 6.661], [2.372, 5.561, 9.805], [6.165, 8.177, 10.231], [8.987, 9.069, 4.782], [5.195, 3.879, 9.06], [4.624, 0.988, 7.727], [6.811, 7.364, 7.722], [9.168, 2.089, 1.552], [7.027, 6.828, 2.701], [0.628, 4.332, 8.111], [0.023, 8.699, 0.17], [2.226, 10.269, 0.107], [7.777, 0.656, 5.033], [3.706, 1.657, 10.389], [4.701, 10.061, 0.469], [9.019, 0.987, 8.741], [7.01, 5.781, 9.794], [6.679, 3.679, 0.462], [0.465, 7.792, 5.433], [2.656, 6.054, 1.762], [5.16, 9.614, 6.126], [0.547, 2.488, 2.943], [2.281, 6.214, 4.496], [3.127, 8.067, 5.993]], "Si": [[3.286, 6.185, 0.248], [0.633, 10.18, 10.681], [9.885, 7.436, 10.47], [7.386, 6.398, 6.555], [10.379, 0.604, 7.934], [1.87, 7.081, 5.815], [3.06, 5.501, 3.256], [7.441, 1.009, 8.521], [5.828, 6.705, 3.801], [7.779, 3.439, 6.661], [7.155, 7.316, 9.314], [0.201, 3.31, 6.937], [5.259, 10.25, 7.591], [1.526, 2.985, 4.138], [4.171, 8.892, 5.093], [1.195, 5.737, 8.685], [4.692, 8.816, 10.196], [5.895, 4.712, 10.264], [3.494, 0.376, 0.603], [10.347, 1.317, 2.343], [9.204, 10.649, 5.005], [6.752, 1.791, 4.479], [9.682, 7.63, 4.997], [8.563, 6.293, 2.441]], "Ti": [[4.956, 2.067, 9.171], [7.77, 3.178, 1.804], [3.671, 0.882, 3.882]]}}, "run_times": ["a learned potential's quench at 7 K/ps in LAMMPS, 4 melts to a run, 4 runs (399 atoms): 2,627 to 3,083 s each on 4 vCPUs (Intel Xeon).", "a learned potential's quench of 6 small cells in LAMMPS (81 atoms): 239 s on 4 vCPUs (AMD EPYC).", "r²SCAN relaxation, 6 runs (78 to 81 atoms): 16 to 62 s each on 16 vCPUs (AMD EPYC, Intel Xeon).", "r²SCAN single point, 6 runs (78 to 81 atoms): 6 to 16 s each on 16 vCPUs (AMD EPYC, Intel Xeon).", "HSE06 single point, 6 runs (78 to 81 atoms): 13 to 71 s each on 16 vCPUs (AMD EPYC, Intel Xeon)."]}